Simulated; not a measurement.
{"material": "Pm-3n V₃Si(100) on Fm-3m PbSe(100)", "family": "metals on semiconductors and insulators", "design": {"substrate": "PbSe", "film": "V3Si", "fit": 1}, "method": "One abrupt interface between two stoichiometric slabs in vacuum, at 0 K, with the film strained to the substrate. Indices are on the axes of each space group's standard setting. Each crystal was relaxed beforehand in r²SCAN+rVV10 in VASP. The learned potential PET-MAD ranked its faces and endings, and with D3 chose the arrangement, and but for magnetic metals and some other magnets set the film's thinning and inner displacements and each slab's far face, which DFT holds as they are. r²SCAN+rVV10 in our DFT code (PAW, 480 eV, dipole correction) relaxed up to 6 Å on each side of the interface, and the same atoms of each slab alone, for up to three pairs of endings. The values are those of the pair with the highest work of separation less the cost of its two cuts, which is the potential's less what the bare slabs gain in DFT. Band edges are those of the unstrained bulk crystals in HSE06, plus any spin–orbit shift, lined up by the atoms' potentials in each slab's middle, and followed to the interface along any field there. The spin–orbit shifts of PbSe are HSE06's own, on that build. They're how far the whole zone's edges move, against the mean potential, when the coupling is turned on.", "check_against_measurements": {"summary": "The barriers were compared with published measurements on 249 pairs, whatever face was measured and with a pair's two barriers related by its measured gap, and were 0.45 eV off for electrons and 0.53 for holes (root mean square), with the largest misses on wide gaps. Their differences between two substrates under one metal beat predicting none, though for electrons only narrowly without the gaps of over 5 eV, but those between two metals on one substrate didn't: they were 0.44 eV off against 0.38, though 70% of those measured at 0.2 eV or more had the right sign. The works were compared with those of 62 pairs, mostly from liquid drops on ceramics or glass and then raised by 28% (the median by which the solid metals' calculated surface energies exceed their liquids' measured surface tensions), and were 0.76 J/m² too high on average, most of all on nitrides, SiC and diamond, and their differences were worse than predicting none (1.04 against 0.54 J/m²). The dipole is unchecked. Where two metals' barriers were calculated to differ by 0.65 eV or more, the measured difference was typically a third of that, so a ranking of metals is the calculation's, and may not hold in real contacts. The 25 electron barriers that were calculated at 0.6 eV or less, with 1.5 eV or more for holes, were 0.5 eV too low on average. About a fifth of the library was added after this comparison: most of its magnets, ordered alloys and semimetals, every crystal of over 24 atoms, and those with Pr, Nd or a noble gas. Eleven electron barriers with those metals, seven of them Cr's, were then 0.77 eV off, or 0.43 without Cr on BN, which was 2.2 eV too low. Three more were stopped unfinished.", "properties": {"electron barrier": {"bar": "missed, with an error in a change of substrate of 0.63 eV, against a bar of 0.40 and 1.31 for predicting no change", "least_change_taken_as_resolved": "0.65 eV"}, "hole barrier": {"bar": "missed, with an error in a change of substrate of 0.80 eV, against a bar of 0.40 and 1.71 for predicting no change", "least_change_taken_as_resolved": "0.8 eV"}}, "failed": {"a barrier's change between two metals on one substrate": "an error of 0.44 eV, against a bar of 0.40 and 0.38 for predicting no change", "work of separation": "an error in a change of 1.04 J/m², against a bar of 0.45 and 0.54 for predicting no change"}}, "known_limit": "Against measurements of liquid metals on crystals with a gap, this method's works of separation did worse than predicting no change. They are those of ideal, clean faces, and can be many times the measured ones, above all on diamond, SiC and nitrides. Our DFT code often warns that a k-mesh, which is shifted off Γ, lacks the crystal's symmetry. For 107 bulk crystals with that warning, the HSE06 gaps were within 0.1 eV of VASP's. Its effect on the slabs is untested.", "warnings": ["V₃Si is taken to have no magnetic order, and so has no spin here, whether or not r²SCAN would give it a moment.", "Nothing tests how far the two crystals would react in time, or whether this interface could be grown. Other faces, endings or oxygen contents can give very different values."], "caution": "Some of these results are doubtful; see the notes after them.", "substrate": {"formula": "PbSe", "space_group": "Fm-3m", "lattice_lengths_A": [6.145, 6.145, 6.145], "face": "(100)", "cells_in_the_ending": 1, "outer_planes_before_relaxing": "PbSe, PbSe at 3.1 Å", "on_the_relaxed_bare_face": "each element's outermost atom lies at a depth of 0.0 Å for Se and 0.1 Å for Pb", "hse06_gap_eV": 0.15, "r2scan_rvv10_gap_without_spin_orbit_coupling_eV": 0.57, "spin_orbit_coupling_included": true, "bare_ionisation_energy_eV": 4.52, "bare_electron_affinity_eV": 4.37}, "film": {"formula": "V3Si", "space_group": "Pm-3n", "lattice_lengths_A": [4.673, 4.673, 4.673], "face": "(100)", "cells_in_the_ending": 1, "outer_planes_before_relaxing": "V, V₂Si at 1.2 Å, V at 2.3 Å", "on_the_relaxed_bare_face": "each element's outermost atom lies at a depth of 0.0 Å for V and 1.0 Å for Si", "note": "The lattice lengths are the unstrained crystal's, and the bare levels the strained film's.", "bare_work_function_eV": 3.86}, "fit": "4 cells of V₃Si(100) on 5 of PbSe(100), with [001] along [01-3], in 94.4 Å² and 160 atoms; the film is strained by +4.0% and +4.0% in the plane and −3.0% along its normal", "values": {"electron_barrier_eV": null, "hole_barrier_eV": null, "work_of_separation_J_per_m2": 1.96, "shortest_distance_across_A": 2.4, "interface_dipole_eV": null}, "standard_errors": {"work_of_separation_J_per_m2": 0.09, "electron_barrier_eV": null, "hole_barrier_eV": null, "interface_dipole_eV": null}, "definitions": {"electron_barrier_eV": "The substrate's conduction edge less the Fermi level.", "hole_barrier_eV": "The Fermi level less the substrate's valence edge.", "work_of_separation_J_per_m2": "The energy to part the interface into two relaxed slabs, with the film still strained.", "shortest_distance_across_A": "The shortest distance between an atom of the substrate and one of the film.", "interface_dipole_eV": "How far joining raises the film's levels against the substrate's, from where a common vacuum level puts them.", "standard_errors": "Rough allowances for tied endings, a field in a slab, charge in r²SCAN's bands or a semimetal's gap on the k-mesh. They aren't statistical, and leave out the method's own error."}, "search": ["the learned potential PET-MAD, with D3's dispersion, relaxed 32 placings of 2 pairs of endings, and has a work of separation of 2.08 J/m² for this one", "PbSe ends, before relaxing and in one cell of its face, in PbSe, PbSe at 3.1 Å", "V₃Si ends, before relaxing and in one cell of its face, in V, V₂Si at 1.2 Å, V at 2.3 Å"], "other_endings": null, "bonding": "shortest distance across 2.40 Å (V–Se, the film's atom first); contacts within 1.17 times their covalent radii and 0.7 Å of both atoms' shortest: V–Se 15.9 per nm² at 2.40–2.83 Å, Si–Se 1.1 per nm² at 2.56 Å, V–Pb 8.5 per nm² at 2.74–3.32 Å, Si–Pb 2.1 per nm² at 2.99–3.00 Å", "structure": {"cell_A": [[4.345, 8.69, 0.0], [-8.69, 4.345, 0.0], [0.0, 0.0, 48.0]], "symbols": "Pb Se Pb Se Pb Se Pb Se Pb Se Pb Se Pb Se Pb Se Pb Se Pb Se Pb Se Pb Se Pb Se Pb Se Pb Se Pb Se Pb Se Pb Se Pb Se Pb Se Pb Se Pb Se Pb Se Pb Se Pb Se Pb Se Pb Se Pb Se Pb Se Pb Se Pb Se Pb Se Pb Se Pb Se Pb Se Pb Se Pb Se Pb Se Pb Se Pb Se V V Si V V V Si V V V Si V V V Si V V V Si V V V Si V V V Si V V V Si V V V Si V V V Si V V V Si V V V Si V V V Si V V V Si V V V Si V V V Si V V V Si V V V Si V V V Si V V V Si V", "substrate_atoms": 80, "positions_from_the_learned_potential_A": [[-2.18, 6.52, 7.3], [-4.35, 4.34, 7.28], [-4.35, 4.34, 10.17], [-2.18, 6.51, 10.18], [-2.17, 6.52, 13.38], [-4.35, 4.35, 13.38], [-4.35, 4.35, 16.45], [-2.17, 6.52, 16.45], [-2.17, 6.52, 19.53], [-4.35, 4.35, 19.53], [-4.35, 4.35, 22.6], [-2.17, 6.52, 22.6], [-2.12, 6.53, 25.59], [-4.34, 4.34, 25.61], [-4.83, 6.88, 29.14], [-2.26, 8.81, 28.17], [-2.18, 10.86, 7.3], [-4.35, 8.68, 7.28], [-4.35, 8.69, 10.17], [-2.18, 10.86, 10.18], [-2.17, 10.86, 13.38], [-4.35, 8.69, 13.38], [-4.35, 8.69, 16.45], [-2.17, 10.86, 16.45], [-2.17, 10.86, 19.53], [-4.35, 8.69, 19.53], [-4.35, 8.69, 22.6], [-2.17, 10.86, 22.6], [-2.11, 10.93, 25.63], [-4.34, 8.73, 25.47], [-4.72, 10.25, 28.91], [-6.64, 3.43, 29.15], [-6.52, 6.52, 7.3], [-4.35, 13.03, 7.28], [4.34, 8.69, 10.17], [-6.52, 6.51, 10.18], [-6.52, 6.52, 13.38], [0.0, 0.0, 13.38], [0.0, 0.0, 16.45], [-6.52, 6.52, 16.45], [-6.52, 6.52, 19.53], [0.0, 0.0, 19.53], [0.0, 0.0, 22.6], [-6.52, 6.52, 22.6], [-6.31, 6.66, 25.53], [4.3, 8.64, 25.66], [-7.86, 5.76, 28.17], [0.9, 4.15, 29.63], [2.17, 6.52, 7.3], [-0.0, 4.34, 7.28], [-0.0, 4.34, 10.17], [2.17, 6.51, 10.18], [2.17, 6.52, 13.38], [0.0, 4.35, 13.38], [0.0, 4.35, 16.45], [2.17, 6.52, 16.45], [2.17, 6.52, 19.53], [0.0, 4.35, 19.53], [0.0, 4.35, 22.6], [2.17, 6.52, 22.6], [2.15, 6.53, 25.53], [-0.01, 4.29, 25.61], [-0.71, 6.56, 28.81], [2.64, 8.66, 29.66], [-2.18, 2.17, 7.3], [-0.0, 8.68, 7.28], [-0.0, 8.69, 10.17], [-2.18, 2.17, 10.18], [-2.17, 2.17, 13.38], [0.0, 8.69, 13.38], [0.0, 8.69, 16.45], [-2.17, 2.17, 16.45], [-2.17, 2.17, 19.53], [0.0, 8.69, 19.53], [0.0, 8.69, 22.6], [-2.17, 2.17, 22.6], [-2.22, 2.23, 25.59], [0.04, 8.65, 25.49], [0.1, 10.28, 29.04], [-2.41, 4.21, 29.75], [3.89, 7.96, 40.68], [-2.89, 11.36, 40.69], [-7.1, 5.31, 40.72], [-0.59, 2.06, 39.75], [-7.66, 4.21, 38.48], [-6.55, 6.42, 38.48], [2.67, 8.57, 38.53], [-0.59, 2.06, 37.41], [3.79, 8.02, 36.26], [-2.79, 11.31, 36.26], [-7.1, 5.32, 36.26], [-0.58, 2.06, 35.15], [-7.67, 4.21, 34.0], [-6.55, 6.43, 34.03], [2.67, 8.58, 34.01], [-0.6, 2.08, 32.76], [3.82, 8.01, 31.81], [-2.75, 11.3, 31.58], [-7.13, 5.37, 31.79], [-0.66, 2.21, 30.55], [1.72, 3.61, 40.68], [-5.07, 7.02, 40.69], [-4.93, 9.66, 40.72], [1.59, 6.4, 39.75], [-5.49, 8.55, 38.48], [-4.38, 10.77, 38.48], [0.5, 4.23, 38.53], [1.59, 6.4, 37.41], [1.62, 3.67, 36.26], [-4.96, 6.96, 36.26], [-4.93, 9.66, 36.26], [1.59, 6.39, 35.13], [-5.47, 8.54, 34.02], [-4.39, 10.78, 33.99], [0.48, 4.22, 34.0], [1.59, 6.4, 32.77], [1.69, 3.65, 31.83], [-4.91, 6.92, 31.89], [-4.89, 9.65, 31.77], [1.59, 6.43, 30.64], [-0.45, 10.13, 40.68], [1.45, 9.19, 40.69], [-2.76, 3.14, 40.72], [-4.93, 4.23, 39.75], [-3.31, 2.04, 38.48], [-2.21, 4.25, 38.48], [-1.68, 10.75, 38.53], [-4.93, 4.23, 37.41], [-0.56, 10.19, 36.26], [1.56, 9.13, 36.26], [-2.76, 3.14, 36.26], [-4.94, 4.22, 35.14], [-3.35, 2.0, 34.07], [-2.2, 4.24, 33.98], [-1.72, 10.77, 34.01], [-4.96, 4.23, 32.76], [-0.63, 10.15, 31.86], [1.5, 9.11, 31.82], [-2.86, 3.0, 31.89], [-4.84, 4.32, 30.58], [-2.62, 5.78, 40.68], [-0.72, 4.84, 40.69], [-0.59, 7.49, 40.72], [-2.76, 8.58, 39.75], [-1.14, 6.38, 38.48], [-0.04, 8.6, 38.48], [-3.85, 6.4, 38.53], [-2.76, 8.57, 37.41], [-2.73, 5.84, 36.26], [-0.62, 4.79, 36.26], [-0.59, 7.49, 36.26], [-2.76, 8.57, 35.14], [-1.14, 6.36, 33.97], [-0.05, 8.6, 34.0], [-3.81, 6.37, 34.03], [-2.76, 8.57, 32.79], [-2.73, 5.93, 31.7], [-0.6, 4.77, 31.71], [-0.59, 7.5, 31.73], [-2.71, 8.58, 30.55]], "relaxed_positions_A": [[-2.18, 6.52, 7.3], [-4.35, 4.34, 7.28], [-4.35, 4.34, 10.17], [-2.18, 6.51, 10.18], [-2.17, 6.52, 13.38], [-4.35, 4.35, 13.38], [-4.35, 4.35, 16.45], [-2.17, 6.52, 16.45], [-2.17, 6.52, 19.53], [-4.35, 4.35, 19.53], [-4.35, 4.35, 22.6], [-2.17, 6.52, 22.6], [-2.11, 6.51, 25.57], [-4.34, 4.34, 25.63], [-4.91, 6.87, 29.15], [-2.42, 8.72, 28.2], [-2.18, 10.86, 7.3], [-4.35, 8.68, 7.28], [-4.35, 8.69, 10.17], [-2.18, 10.86, 10.18], [-2.17, 10.86, 13.38], [-4.35, 8.69, 13.38], [-4.35, 8.69, 16.45], [-2.17, 10.86, 16.45], [-2.17, 10.86, 19.53], [-4.35, 8.69, 19.53], [-4.35, 8.69, 22.6], [-2.17, 10.86, 22.6], [-2.1, 10.9, 25.59], [-4.38, 8.75, 25.48], [-4.66, 10.32, 28.9], [-6.71, 3.57, 29.22], [-6.52, 6.52, 7.3], [-4.35, 13.03, 7.28], [4.34, 8.69, 10.17], [-6.52, 6.51, 10.18], [-6.52, 6.52, 13.38], [0.0, 0.0, 13.38], [0.0, 0.0, 16.45], [-6.52, 6.52, 16.45], [-6.52, 6.52, 19.53], [0.0, 0.0, 19.53], [0.0, 0.0, 22.6], [-6.52, 6.52, 22.6], [-6.29, 6.63, 25.51], [4.28, 8.62, 25.63], [-8.06, 5.84, 28.04], [0.91, 4.11, 29.65], [2.17, 6.52, 7.3], [-0.0, 4.34, 7.28], [-0.0, 4.34, 10.17], [2.17, 6.51, 10.18], [2.17, 6.52, 13.38], [0.0, 4.35, 13.38], [0.0, 4.35, 16.45], [2.17, 6.52, 16.45], [2.17, 6.52, 19.53], [0.0, 4.35, 19.53], [0.0, 4.35, 22.6], [2.17, 6.52, 22.6], [2.13, 6.51, 25.56], [-0.04, 4.29, 25.63], [-0.7, 6.54, 28.95], [2.58, 8.71, 29.65], [-2.18, 2.17, 7.3], [-0.0, 8.68, 7.28], [-0.0, 8.69, 10.17], [-2.18, 2.17, 10.18], [-2.17, 2.17, 13.38], [0.0, 8.69, 13.38], [0.0, 8.69, 16.45], [-2.17, 2.17, 16.45], [-2.17, 2.17, 19.53], [0.0, 8.69, 19.53], [0.0, 8.69, 22.6], [-2.17, 2.17, 22.6], [-2.23, 2.21, 25.56], [0.01, 8.66, 25.52], [-0.09, 10.29, 29.07], [-2.41, 4.26, 29.73], [3.92, 7.96, 40.73], [-2.87, 11.37, 40.73], [-7.08, 5.32, 40.77], [-0.56, 2.07, 39.8], [-7.63, 4.22, 38.52], [-6.53, 6.43, 38.52], [2.69, 8.58, 38.57], [-0.56, 2.07, 37.46], [3.82, 8.03, 36.31], [-2.76, 11.32, 36.3], [-7.08, 5.33, 36.31], [-0.56, 2.06, 35.2], [-7.63, 4.22, 34.02], [-6.53, 6.43, 34.06], [2.69, 8.58, 34.05], [-0.57, 2.07, 32.78], [3.83, 8.01, 31.8], [-2.66, 11.27, 31.62], [-7.09, 5.41, 31.83], [-0.67, 2.18, 30.56], [1.75, 3.62, 40.73], [-5.04, 7.03, 40.73], [-4.91, 9.67, 40.77], [1.61, 6.41, 39.8], [-5.46, 8.56, 38.52], [-4.35, 10.78, 38.52], [0.52, 4.24, 38.57], [1.61, 6.41, 37.46], [1.64, 3.68, 36.31], [-4.94, 6.97, 36.3], [-4.91, 9.67, 36.31], [1.62, 6.41, 35.2], [-5.44, 8.56, 34.04], [-4.36, 10.79, 34.01], [0.52, 4.23, 34.04], [1.63, 6.41, 32.75], [1.74, 3.69, 31.86], [-4.85, 6.9, 31.89], [-4.84, 9.63, 31.81], [1.69, 6.46, 30.62], [-0.42, 10.14, 40.73], [1.48, 9.2, 40.73], [-2.73, 3.15, 40.77], [-4.91, 4.24, 39.8], [-3.29, 2.05, 38.52], [-2.18, 4.26, 38.52], [-1.65, 10.76, 38.57], [-4.91, 4.24, 37.46], [-0.53, 10.2, 36.31], [1.58, 9.14, 36.3], [-2.73, 3.15, 36.31], [-4.91, 4.23, 35.21], [-3.32, 2.01, 34.1], [-2.17, 4.26, 34.0], [-1.69, 10.75, 34.06], [-4.93, 4.23, 32.81], [-0.64, 10.17, 31.89], [1.53, 9.12, 31.83], [-2.83, 2.99, 31.92], [-4.82, 4.29, 30.65], [-2.6, 5.79, 40.73], [-0.7, 4.85, 40.73], [-0.56, 7.5, 40.77], [-2.73, 8.59, 39.8], [-1.12, 6.39, 38.52], [-0.01, 8.6, 38.52], [-3.82, 6.41, 38.57], [-2.73, 8.58, 37.46], [-2.7, 5.85, 36.31], [-0.59, 4.8, 36.3], [-0.56, 7.5, 36.31], [-2.74, 8.58, 35.22], [-1.11, 6.37, 34.02], [-0.03, 8.59, 34.02], [-3.79, 6.4, 34.08], [-2.72, 8.55, 32.88], [-2.73, 5.91, 31.76], [-0.59, 4.74, 31.74], [-0.57, 7.48, 31.8], [-2.64, 8.6, 30.59]], "largest_force_eV_per_A": 0.064}, "notes_on_the_results": {"warnings": ["Spin–orbit coupling may close or invert PbSe's gap, so its edges may be out by a few tenths of an eV.", "The Fermi level has reached r²SCAN's own conduction band, whose carriers hold it back, so the barriers are less sure. The edges are read just behind the relaxed atoms.", "The joined cell has rearranged, moving an atom of Pb in PbSe by 2.6 Å, and another search could end elsewhere.", "The comparison with measurements had no search of the whole zone, and took every spin–orbit shift from r²SCAN, so it doesn't test how the edges of PbSe are found here.", "Another pair of endings ties with the first, in this ranking or in the potential's alone, so its values could have come first."], "why_null": "Values of electron_barrier_eV, hole_barrier_eV, interface_dipole_eV and other_endings that aren't known to be sound are left out."}, "run_times": ["structure search with the learned potential PET-MAD and D3 (160 atoms): 422 s on 16 vCPUs (AMD EPYC).", "r²SCAN+rVV10 potentials and edges of a bulk crystal in our DFT code (2 atoms): 4 s on 16 vCPUs (AMD EPYC).", "HSE06 band edges of a bulk crystal in our DFT code (2 atoms): 6 s on 16 vCPUs (AMD EPYC).", "r²SCAN+rVV10 relaxation of a slab in our DFT code, 5 runs (80 to 160 atoms): 41 to 913 s each on 16 vCPUs (AMD EPYC, Intel Xeon).", "r²SCAN+rVV10 single point of a slab in our DFT code, 2 runs (160 atoms): 266 to 380 s each on 60 vCPUs (AMD EPYC, Intel Xeon).", "r²SCAN+rVV10 single point of a slab in our DFT code, 3 runs (80 atoms): 70 to 162 s each on 16 vCPUs (AMD EPYC, Intel Xeon).", "HSE06 band edges of PbSe, at listed points and over the zone, in our DFT code (2 atoms): 9 s on 16 vCPUs (Intel Xeon).", "HSE06 band edges of PbSe over the zone, without and with spin–orbit coupling, each started from r²SCAN, in our DFT code (2 atoms): 41 s on 16 vCPUs (Intel Xeon)."]}